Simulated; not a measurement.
{"series": "Adsorption of SiMe3Cl on metals with adsorbed O, beyond DFT", "what_changes": "the metal, with its usual cover of O", "about": "These values are gathered from the members' own records, and the series may have further members that aren't given here. A pair of members is compared in the methods that have both. The methods disagree on it if two put it in opposite orders, each by more than any stated margin, and it's otherwise too close to tell if one is within that margin. Signs are counted likewise. A percentage is null where the mean size is within the margin. Agreement between methods doesn't show that they're right.", "quantities": [{"quantity": "adsorption energy, in eV", "methods_and_checks": ["Plane-wave PAW DFT, with one adsorbate in a periodic slab's cell. A learned potential proposed the poses, r²SCAN+rVV10 relaxed the best, and the other functionals took its lowest structure, which they relaxed again on metals and left as it was elsewhere, so another form may be lower in them. Each value is for the lowest structure found in which the adsorbate stays whole, counted from the clean slab and the free adsorbate, and is negative for binding. A member that reacted in every start, or in effect in its lowest structure, is missing. Reactions weren't searched for and no barrier was calculated, so a member with no remark on a lower product may be only metastable too. Members can also differ in their cell, as each one's coverage shows, and unlike surfaces in their slab's thickness and in how fully they're ended. The methods beyond DFT are single points on r²SCAN+rVV10's structures. The RPA takes the whole slab and PBEsol's orbitals, and rSE adds renormalised single excitations. A CCSD(T)-corrected value is RPA+rSE's on the slab, or failing that r²SCAN+rVV10's, plus CCSD(T)'s difference from it on a capped cluster."], "members": [{"member": "Mo(110), with half a layer of O in threefold hollows (2×1)", "note": "0.9 per nm²; Cl bonded to the surface's Mo at 2.81 Å; the search also met a lower product of a reaction, at -2.05 eV in r²SCAN+rVV10; in r²SCAN+rVV10 its class is unchecked against measurements; in RPA its class is unchecked against measurements", "RPA": -0.53, "r²SCAN+rVV10": -0.73, "rev-vdW-DF2": -0.62, "vdW-DF2": -0.53}, {"member": "Ru(0001), with a quarter layer of O in hcp hollows (2×2)", "note": "1.0 per nm²; Cl bonded to the surface's Ru at 2.54 Å; the search also met a lower product of a reaction, at -2.12 eV in r²SCAN+rVV10; in r²SCAN+rVV10 its class is unchecked against measurements; in RPA its class is unchecked against measurements", "RPA": -0.75, "r²SCAN+rVV10": -1.0, "rev-vdW-DF2": -0.83, "vdW-DF2": -0.65}], "agreement": {"margin": 0.05, "all methods": {"on_each_member's_sign": {"agree": 2, "disagree": 0}, "on_each_pair's_order": {"agree": 1, "disagree": 0}}, "r²SCAN+rVV10 against RPA": {"on_each_member's_sign": {"agree": 2, "disagree": 0}, "on_each_pair's_order": {"agree": 1, "disagree": 0}, "mean_difference": -0.225, "mean_absolute_difference_as_percent_of_the_mean_size": 35.2, "mean_absolute_difference_in_changes_between_members_as_percent_of_their_mean_size": 22.7}, "rev-vdW-DF2 against RPA": {"on_each_member's_sign": {"agree": 2, "disagree": 0}, "on_each_pair's_order": {"agree": 1, "disagree": 0}, "mean_difference": -0.085, "mean_absolute_difference_as_percent_of_the_mean_size": 13.3, "mean_absolute_difference_in_changes_between_members_as_percent_of_their_mean_size": 4.5}, "vdW-DF2 against RPA": {"on_each_member's_sign": {"agree": 2, "disagree": 0}, "on_each_pair's_order": {"agree": 1, "disagree": 0}, "mean_difference": 0.05, "mean_absolute_difference_as_percent_of_the_mean_size": 7.8, "mean_absolute_difference_in_changes_between_members_as_percent_of_their_mean_size": 45.5}}}]}